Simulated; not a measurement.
{"series": "Local modes of an interstitial H paired with another defect, in crystalline InGaZnO₄, with Ga and Zn ordered in rows", "what_changes": "the partner, with the pair's charge", "about": "These values are gathered from the members' own records, and the series may have further members that aren't given here. A pair of members is compared in the methods that have both. The methods disagree on it if two put it in opposite orders, each by more than any stated margin, and it's otherwise too close to tell if one is within that margin. Signs are counted likewise. A percentage is null where the mean size is within the margin. Agreement between methods doesn't show that they're right.", "quantities": [{"quantity": "the harmonic wavenumber of the highest local vibrational mode of the defect's light atoms and their neighbours, in cm⁻¹", "methods_and_checks": ["Plane-wave PAW DFT in VASP, by finite displacements, in cells of 64 to 224 sites. Each method relaxes the defect itself, on one fixed lattice. A mode counts as local only outside the host's phonon bands, so a defect with none may still vibrate faster than one whose mode lies in a gap between them. Another method's value is for the mode that is highest in r²SCAN, though it may not be that method's own highest. It's r²SCAN's value times their ratio, which may be from a smaller cell or fewer k-points. A small v is a vacancy. For modes of H, r²SCAN passed a check against 43 measured lines, mostly stretches, in Si, Ge, III–V and II–VI compounds and oxides. Taking the anharmonic fundamental where one is given, it was 3.3% off on average and 12% at worst, and its changes between defects in one host were 15% off, with the right sign in all 61 that were over 3%. Ten of those stretches have only a harmonic value, which was 5% too high on average. With the same anharmonic shifts, HSE06 was about 4% off (mostly too high), PBEsol 6% (mostly too low) and RPBE 3%."], "members": [{"member": "v_Ga–H_i(-2)", "note": "In r²SCAN it lies 390% above the host's phonon bands. The light atom with the largest share is H (94%), which is nearest to O at 0.98 Å.", "r²SCAN": 3418.0, "HSE06": 3527.0, "PBEsol": 3190.0, "RPBE": 3275.0}, {"member": "v_In–H_i(-2)", "note": "In r²SCAN it lies 415% above the host's phonon bands. The light atom with the largest share is H (94%), which is nearest to O at 0.98 Å.", "r²SCAN": 3590.0, "HSE06": 3681.0, "PBEsol": 3460.0, "RPBE": 3522.0}, {"member": "v_O–H_i(+1)", "note": "In r²SCAN it lies 68% above the host's phonon bands. The light atom with the largest share is H (97%), which is nearest to Ga at 1.78 Å and Zn at 1.97 Å.", "r²SCAN": 1172.0, "HSE06": 1165.0, "PBEsol": 1091.0, "RPBE": 1167.0}, {"member": "v_Zn–H_i(-1)", "note": "In r²SCAN it lies 406% above the host's phonon bands. The light atom with the largest share is H (94%), which is nearest to O at 0.98 Å.", "r²SCAN": 3530.0, "HSE06": 3620.0, "PBEsol": 3368.0, "RPBE": 3438.0}, {"member": "Li_Zn–H_i(0)", "note": "In r²SCAN it lies 336% above the host's phonon bands. The light atom with the largest share is H (94%), which is nearest to O at 1.00 Å and Li at 1.82 Å.", "r²SCAN": 3039.0, "HSE06": 3149.0, "PBEsol": 2715.0, "RPBE": 2837.0}, {"member": "N_O–H_i(0)", "note": "In r²SCAN it lies 404% above the host's phonon bands. The light atom with the largest share is H (94%), which is nearest to N at 1.01 Å.", "r²SCAN": 3516.0, "HSE06": 3561.0, "PBEsol": 3356.0, "RPBE": 3433.0}, {"member": "H_i–O_i(+1)", "note": "In r²SCAN it lies 372% above the host's phonon bands. The light atom with the largest share is H (94%), which is nearest to O at 0.99 Å.", "r²SCAN": 3289.0, "HSE06": 3391.0, "PBEsol": 2993.0, "RPBE": 3128.0}, {"member": "H_i–O_i(-1)", "note": "In r²SCAN it lies 444% above the host's phonon bands. The light atom with the largest share is H (95%), which is nearest to O at 0.96 Å.", "r²SCAN": 3792.0, "HSE06": 3849.0, "PBEsol": 3592.0, "RPBE": 3699.0}, {"member": "F_i–H_i(0)", "note": "In r²SCAN it lies 420% above the host's phonon bands. The light atom with the largest share is H (94%), which is nearest to O at 0.97 Å.", "r²SCAN": 3629.0, "HSE06": 3718.0, "PBEsol": 3422.0, "RPBE": 3485.0}, {"member": "Mg_Zn–H_i(+1)", "note": "In r²SCAN it lies 423% above the host's phonon bands. The light atom with the largest share is H (95%), which is nearest to O at 0.97 Å.", "r²SCAN": 3644.0, "HSE06": 3726.0, "PBEsol": 3382.0, "RPBE": 3531.0}, {"member": "Al_Ga–H_i(+1)", "note": "In r²SCAN it lies 425% above the host's phonon bands. The light atom with the largest share is H (95%), which is nearest to O at 0.97 Å.", "r²SCAN": 3664.0, "HSE06": 3746.0, "PBEsol": 3466.0, "RPBE": 3553.0}, {"member": "Zn_Ga–H_i(0)", "note": "In r²SCAN it lies 411% above the host's phonon bands. The light atom with the largest share is H (94%), which is nearest to O at 0.97 Å.", "r²SCAN": 3563.0, "HSE06": 3648.0, "PBEsol": 3289.0, "RPBE": 3451.0}], "agreement": {"margin": 10.0, "all methods": {"on_each_member's_sign": {"agree": 12, "disagree": 0}, "on_each_pair's_order": {"agree": 59, "disagree": 5, "too_close_to_tell": 2}}, "HSE06 against r²SCAN": {"on_each_member's_sign": {"agree": 12, "disagree": 0}, "on_each_pair's_order": {"agree": 65, "disagree": 0, "too_close_to_tell": 1}, "mean_difference": 77.9, "mean_absolute_difference_as_percent_of_the_mean_size": 2.4, "mean_absolute_difference_in_changes_between_members_as_percent_of_their_mean_size": 5.9}, "PBEsol against r²SCAN": {"on_each_member's_sign": {"agree": 12, "disagree": 0}, "on_each_pair's_order": {"agree": 60, "disagree": 5, "too_close_to_tell": 1}, "mean_difference": -210.0, "mean_absolute_difference_as_percent_of_the_mean_size": 6.3, "mean_absolute_difference_in_changes_between_members_as_percent_of_their_mean_size": 14.5}, "RPBE against r²SCAN": {"on_each_member's_sign": {"agree": 12, "disagree": 0}, "on_each_pair's_order": {"agree": 63, "disagree": 1, "too_close_to_tell": 2}, "mean_difference": -111.0, "mean_absolute_difference_as_percent_of_the_mean_size": 3.3, "mean_absolute_difference_in_changes_between_members_as_percent_of_their_mean_size": 9.8}}}]}